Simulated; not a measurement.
{"series": "Local modes of C_Si–v_Si in SiGe, ordered as zinc blende (the real alloy is random), by charge", "what_changes": "the charge", "about": "These values are gathered from the members' own records, and the series may have further members that aren't given here. A pair of members is compared in the methods that have both. The methods disagree on it if two put it in opposite orders, each by more than any stated margin, and it's otherwise too close to tell if one is within that margin. Signs are counted likewise. A percentage is null where the mean size is within the margin. Agreement between methods doesn't show that they're right.", "quantities": [{"quantity": "the harmonic wavenumber of the highest local vibrational mode of the defect's light atoms and their neighbours, in cm⁻¹", "methods_and_checks": ["Plane-wave PAW DFT in VASP, by finite displacements, in cells of 64 to 224 sites. Each method relaxes the defect itself, on one fixed lattice. A mode counts as local only outside the host's phonon bands, so a defect with none may still vibrate faster than one whose mode lies in a gap between them. Another method's value is for the mode that is highest in r²SCAN, though it may not be that method's own highest. It's r²SCAN's value times their ratio, which may be from a smaller cell or fewer k-points. A small v is a vacancy. For modes of heavier atoms, r²SCAN passed a check against 45 measured lines in semiconductors, with none in an oxide. It found no mode for one. Its harmonic values of the rest were 2.0% off on average and 9% at worst, and its changes between defects in one host were 8% off, with the right sign in 269 of the 270 that were over 3%. HSE06 was about 2% off, and PBEsol and RPBE 3 to 4% too low."], "members": [{"member": "-1", "note": "In r²SCAN it lies 26% above the host's phonon bands. The light atom with the largest share is C (93%), which is nearest to Ge at 2.10 Å and Ge at 2.11 Å. Its spin is undecided. A small gap between its levels may soften it.", "r²SCAN": 522.0, "HSE06": 543.0, "PBEsol": 518.0, "RPBE": 519.0}, {"member": "+1", "note": "In r²SCAN it lies 31% above the host's phonon bands. The light atom with the largest share is C (93%), which is nearest to Ge at 2.05 Å and Ge at 2.11 Å. It's sensitive to the cell's size.", "r²SCAN": 545.0, "PBEsol": 533.0, "RPBE": 529.0}], "agreement": {"margin": 10.0, "all methods": {"on_each_member's_sign": {"agree": 2, "disagree": 0}, "on_each_pair's_order": {"agree": 0, "disagree": 0, "too_close_to_tell": 1}}, "PBEsol against r²SCAN": {"on_each_member's_sign": {"agree": 2, "disagree": 0}, "on_each_pair's_order": {"agree": 1, "disagree": 0}, "mean_difference": -8.0, "mean_absolute_difference_as_percent_of_the_mean_size": 1.5, "mean_absolute_difference_in_changes_between_members_as_percent_of_their_mean_size": 34.8}, "RPBE against r²SCAN": {"on_each_member's_sign": {"agree": 2, "disagree": 0}, "on_each_pair's_order": {"agree": 0, "disagree": 0, "too_close_to_tell": 1}, "mean_difference": -9.5, "mean_absolute_difference_as_percent_of_the_mean_size": 1.8, "mean_absolute_difference_in_changes_between_members_as_percent_of_their_mean_size": 56.5}}}]}